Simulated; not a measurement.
{"material": "I-42m Cu₂ZnSiTe₄(110) on Fddd Ag₂SeO₄(011)", "family": "junctions of semiconductors and insulators", "design": {"substrate": "Ag2SeO4", "film": "Cu2ZnSiTe4", "fit": 1}, "method": "One abrupt interface between two stoichiometric slabs in vacuum, at 0 K, with the film strained to the substrate. Indices are on the axes of each space group's standard setting. Each crystal was relaxed beforehand in r²SCAN+rVV10 in VASP. The learned potential PET-MAD ranked its faces and endings, and with D3 chose the arrangement, and but for magnetic metals and some other magnets set the film's thinning and inner displacements and each slab's far face, which DFT holds as they are. r²SCAN+rVV10 in our DFT code (PAW, 480 eV, dipole correction) relaxed up to 6 Å on each side of the interface, and the same atoms of each slab alone, for up to three pairs of endings. The values are those of the pair with the highest work of separation less the cost of its two cuts, which is the potential's less what the bare slabs gain in DFT. Band edges are those of the unstrained bulk crystals in HSE06, plus any spin–orbit shift from r²SCAN in VASP, lined up by the atoms' potentials in each slab's middle, and followed to the interface along any field there.", "check_against_measurements": {"summary": "The valence offsets were compared with published measurements on 103 pairs, whatever face was measured, and the conduction offsets on 40, many of them derived from measured gaps. They were 0.91 and 0.93 eV off (root mean square). Half of the valence offsets were within 0.38 eV, but 19 missed by over 1 eV, and the worst by 3.9 eV. Sorted afterwards, those with a face that is said to be made neutral by a partly filled plane, or with a warning of a field, did no better than predicting no change, and those with a gap of over 6 eV were about 1.2 eV off. The work and the dipole are unchecked. About a fifth of the library was added after this comparison: most of its magnets, ordered alloys and semimetals, every crystal of over 24 atoms, and those with Pr, Nd or a noble gas.", "properties": {"valence offset": {"bar": "missed, with a mean error in a change of 0.92 eV, against a bar of 0.35 and 1.76 for predicting no change", "least_change_taken_as_resolved": "0.95 eV"}, "conduction offset": {"bar": "missed, with a mean error in a change of 0.70 eV, against a bar of 0.35 and 1.42 for predicting no change", "least_change_taken_as_resolved": "0.95 eV"}}}, "known_limit": "Our DFT code often warns that a k-mesh, which is shifted off Γ, lacks the crystal's symmetry. For 107 bulk crystals with that warning, the HSE06 gaps were within 0.1 eV of VASP's. Its effect on the slabs is untested.", "warnings": ["Nothing tests how far the two crystals would react in time, or whether this interface could be grown. Other faces, endings or oxygen contents can give very different values."], "caution": "Some of these results are doubtful; see the notes after them.", "substrate": {"formula": "Ag2SeO4", "space_group": "Fddd", "lattice_lengths_A": [5.957, 10.39, 12.924], "face": "(011)", "cells_in_the_ending": 1, "outer_planes_before_relaxing": "Ag₂O₂, Se₂O₂ at 1.4 Å, O₂ at 1.7 Å, Ag₂O₂ at 2.9 Å", "on_the_relaxed_bare_face": "each element's outermost atom lies at a depth of 0.0 Å for O, 0.5 Å for Ag and 1.3 Å for Se", "hse06_gap_eV": 2.03, "r2scan_rvv10_gap_without_spin_orbit_coupling_eV": 0.72, "spin_orbit_coupling_included": true, "bare_ionisation_energy_eV": 7.1, "bare_electron_affinity_eV": 5.06}, "film": {"formula": "Cu2ZnSiTe4", "space_group": "I-42m", "lattice_lengths_A": [5.952, 5.952, 11.845], "face": "(110)", "cells_in_the_ending": 1, "outer_planes_before_relaxing": "CuTe, ZnSiTe₂ at 2.1 Å (the cut goes through a plane of Cu₂Te₂, and leaves it partly filled, with CuTe)", "on_the_relaxed_bare_face": "each element's outermost atom lies at a depth of 0.0 Å for Te, 0.8 Å for Cu, 2.1 Å for Si and 2.8 Å for Zn", "note": "The lattice lengths are the unstrained crystal's, and the bare levels the strained film's.", "hse06_gap_eV": 0.88, "r2scan_rvv10_gap_without_spin_orbit_coupling_eV": 0.5, "spin_orbit_coupling_included": true, "bare_ionisation_energy_eV": 5.13, "bare_electron_affinity_eV": 4.25}, "fit": "2 cells of Cu₂ZnSiTe₄(110) on 2 of Ag₂SeO₄(011), with [1-10] along [01-1], in 98.8 Å² and 264 atoms; the film is strained by +0.6% and −1.5% in the plane and +0.2% along its normal", "values": {"valence_offset_eV": 1.45, "conduction_offset_eV": 0.3, "work_of_separation_J_per_m2": 0.72, "shortest_distance_across_A": 1.95, "interface_dipole_eV": -0.52, "alignment": "staggered (type II), with the lower conduction edge in Ag₂SeO₄ and the higher valence edge in Cu₂ZnSiTe₄"}, "standard_errors": {"valence_offset_eV": 0.2, "conduction_offset_eV": 0.2, "interface_dipole_eV": 0.2}, "definitions": {"valence_offset_eV": "The film's valence edge less the substrate's.", "conduction_offset_eV": "The film's conduction edge less the substrate's.", "work_of_separation_J_per_m2": "The energy to part the interface into two relaxed slabs, with the film still strained.", "shortest_distance_across_A": "The shortest distance between an atom of the substrate and one of the film.", "interface_dipole_eV": "How far joining raises the film's levels against the substrate's, from where a common vacuum level puts them.", "standard_errors": "Rough allowances for tied endings, a field in a slab, charge in r²SCAN's bands or a semimetal's gap on the k-mesh. They aren't statistical, and leave out the method's own error."}, "search": ["the learned potential PET-MAD, with D3's dispersion, relaxed 32 placings, and has a work of separation of 0.74 J/m² for this one", "Ag₂SeO₄ ends, before relaxing and in one cell of its face, in Ag₂O₂, Se₂O₂ at 1.4 Å, O₂ at 1.7 Å, Ag₂O₂ at 2.9 Å", "Cu₂ZnSiTe₄ ends, before relaxing and in one cell of its face, in CuTe, ZnSiTe₂ at 2.1 Å (the cut goes through a plane of Cu₂Te₂, and leaves it partly filled, with CuTe)"], "other_endings": [], "bonding": "shortest distance across 1.95 Å (Cu–O, the film's atom first); contacts within 1.17 times their covalent radii and 0.7 Å of both atoms' shortest: Cu–O 3.0 per nm² at 1.95–2.13 Å, Te–Ag 5.1 per nm² at 2.70–2.98 Å", "structure": {"cell_A": [[0.0, 8.291, 0.0], [-11.915, 0.0, 0.0], [0.0, 0.0, 64.0]], "symbols": "Ag Ag O O O O Se Se O O O O Ag Ag Ag Ag O O O O Se Se O O O O Ag Ag Ag Ag O O O O Se Se O O O O Ag Ag Ag Ag O O O O Se Se O O O O Ag Ag Ag Ag O O O O Se Se O O O O Ag Ag Ag Ag O O O O Se Se O O O O Ag Ag Ag Ag O O O O Se Se O O O O Ag Ag Ag Ag O O O O Se Se O O O O Ag Ag Ag Ag O O O O Se Se O O O O Ag Ag Ag Ag O O O O Se Se O O O O Ag Ag Ag Ag O O O O Se Se O O O O Ag Ag Ag Ag O O O O Se Se O O O O Ag Ag Cu Te Zn Si Te Te Te Cu Cu Te Zn Si Te Te Te Cu Cu Te Zn Si Te Te Te Cu Cu Te Zn Si Te Te Te Cu Cu Te Zn Si Te Te Te Cu Cu Te Zn Si Te Te Te Cu Cu Te Zn Si Te Te Te Cu Cu Te Zn Si Te Te Te Cu Cu Te Zn Si Te Te Te Cu Cu Te Zn Si Te Te Te Cu Cu Te Zn Si Te Te Te Cu Cu Te Zn Si Te Te Te Cu", "substrate_atoms": 168, "positions_from_the_learned_potential_A": [[-1.47, 4.5, 7.61], [-3.02, 0.35, 7.61], [-5.49, 3.71, 7.1], [-4.97, 7.86, 7.1], [-1.02, 1.06, 8.17], [-3.48, 5.21, 8.16], [-4.46, 3.87, 8.37], [-0.03, 8.02, 8.38], [-3.48, 2.54, 8.53], [-1.0, 6.69, 8.54], [-5.12, 8.18, 9.8], [-5.31, 4.03, 9.8], [-3.08, 6.81, 9.89], [-1.41, 2.66, 9.89], [-4.45, 1.82, 10.96], [-5.97, 5.96, 10.96], [-2.43, 0.47, 11.1], [-2.04, 4.62, 11.1], [-3.91, 6.1, 12.29], [-0.55, 1.95, 12.29], [-1.49, 0.58, 12.47], [-2.98, 4.73, 12.47], [-0.55, 7.51, 12.64], [-3.91, 3.36, 12.64], [-2.04, 4.85, 13.84], [-2.43, 0.71, 13.84], [-0.0, 3.54, 13.94], [-4.47, 7.69, 13.94], [-1.49, 6.81, 15.04], [-2.98, 2.66, 15.04], [-5.4, 5.5, 15.14], [-5.02, 1.35, 15.14], [-0.94, 2.84, 16.34], [-3.53, 6.99, 16.34], [-4.47, 5.62, 16.52], [-5.96, 1.47, 16.52], [-3.53, 4.25, 16.69], [-0.94, 0.11, 16.69], [-5.02, 1.6, 17.89], [-5.4, 5.74, 17.89], [-2.98, 0.29, 17.99], [-1.49, 4.43, 17.99], [-4.47, 3.55, 19.09], [-5.96, 7.7, 19.09], [-2.43, 2.24, 19.19], [-2.04, 6.39, 19.19], [-3.91, 7.88, 20.39], [-0.55, 3.73, 20.39], [-1.49, 2.36, 20.57], [-2.98, 6.51, 20.57], [-0.55, 1.0, 20.74], [-3.91, 5.14, 20.74], [-2.04, 6.63, 21.94], [-2.43, 2.49, 21.94], [-0.0, 5.32, 22.04], [-4.47, 1.18, 22.04], [-1.49, 0.3, 23.14], [-2.98, 4.44, 23.14], [-5.4, 7.28, 23.24], [-5.02, 3.13, 23.24], [-0.94, 4.62, 24.44], [-3.53, 0.48, 24.44], [-4.47, 7.4, 24.62], [-5.96, 3.26, 24.62], [-3.53, 6.03, 24.79], [-0.94, 1.89, 24.79], [-5.01, 3.38, 25.99], [-5.42, 7.5, 25.96], [-2.9, 2.26, 25.98], [-1.52, 6.38, 26.0], [-4.66, 5.31, 27.22], [-6.09, 1.15, 27.13], [-2.32, 4.32, 27.23], [-1.83, 7.83, 28.04], [-3.79, 1.4, 28.12], [-0.2, 5.32, 28.6], [-1.39, 4.18, 28.6], [-3.26, 8.26, 28.76], [-0.74, 2.64, 28.68], [-4.39, 7.08, 28.67], [-3.0, 0.22, 30.42], [-2.35, 4.35, 29.94], [-0.08, 7.4, 29.67], [-4.4, 3.34, 29.45], [-7.43, 4.5, 7.61], [-8.98, 0.35, 7.61], [-11.45, 3.71, 7.1], [-10.93, 7.86, 7.1], [-6.98, 1.06, 8.17], [-9.44, 5.21, 8.16], [-10.42, 3.87, 8.37], [-5.98, 8.02, 8.38], [-9.44, 2.54, 8.53], [-6.96, 6.69, 8.54], [-11.08, 8.18, 9.8], [-11.27, 4.03, 9.8], [-9.04, 6.81, 9.89], [-7.37, 2.66, 9.89], [-10.41, 1.82, 10.96], [-0.02, 5.96, 10.96], [-8.39, 0.47, 11.1], [-8.0, 4.62, 11.1], [-9.87, 6.1, 12.29], [-6.51, 1.95, 12.29], [-7.45, 0.58, 12.47], [-8.94, 4.73, 12.47], [-6.51, 7.51, 12.64], [-9.87, 3.36, 12.64], [-8.0, 4.85, 13.84], [-8.38, 0.71, 13.84], [-5.96, 3.54, 13.94], [-10.43, 7.69, 13.94], [-7.45, 6.81, 15.04], [-8.94, 2.66, 15.04], [-11.36, 5.5, 15.14], [-10.98, 1.35, 15.14], [-6.89, 2.84, 16.34], [-9.49, 6.99, 16.34], [-10.43, 5.62, 16.52], [0.0, 1.47, 16.52], [-9.49, 4.25, 16.69], [-6.89, 0.11, 16.69], [-10.98, 1.6, 17.89], [-11.36, 5.74, 17.89], [-8.94, 0.29, 17.99], [-7.45, 4.43, 17.99], [-10.43, 3.55, 19.09], [-11.91, 7.7, 19.09], [-8.38, 2.24, 19.19], [-8.0, 6.39, 19.19], [-9.87, 7.88, 20.39], [-6.51, 3.73, 20.39], [-7.45, 2.36, 20.57], [-8.94, 6.51, 20.57], [-6.51, 1.0, 20.74], [-9.87, 5.14, 20.74], [-8.0, 6.63, 21.94], [-8.38, 2.49, 21.94], [-5.96, 5.32, 22.04], [-10.43, 1.18, 22.04], [-7.45, 0.3, 23.14], [-8.94, 4.44, 23.14], [-11.36, 7.28, 23.24], [-10.98, 3.13, 23.24], [-6.89, 4.62, 24.44], [-9.49, 0.48, 24.44], [-10.43, 7.4, 24.62], [0.0, 3.26, 24.62], [-9.49, 6.03, 24.79], [-6.89, 1.89, 24.79], [-10.98, 3.36, 25.98], [-11.37, 7.54, 25.99], [-8.96, 1.89, 26.18], [-7.42, 6.02, 26.22], [-10.22, 5.33, 27.15], [-11.59, 1.16, 27.27], [-8.41, 3.76, 27.35], [-8.01, 8.0, 27.26], [-9.59, 1.21, 28.8], [-6.78, 5.33, 28.71], [-7.6, 3.88, 28.79], [-8.7, 8.08, 28.78], [-6.51, 2.64, 28.92], [-9.7, 6.79, 28.99], [-7.58, 8.21, 29.98], [-8.62, 3.88, 30.1], [-6.11, 6.65, 30.59], [-1.01, 1.66, 30.73], [-3.56, 1.98, 56.13], [-5.12, 0.34, 56.9], [-0.8, 0.45, 54.09], [-6.29, 0.7, 54.77], [-1.88, 2.77, 54.57], [-2.06, 6.71, 54.97], [-4.86, 0.59, 52.63], [-3.21, 6.91, 52.7], [-3.4, 2.65, 52.52], [-10.72, 0.65, 52.45], [-6.35, 0.64, 50.45], [-0.38, 0.64, 50.45], [-1.94, 6.92, 50.45], [-1.93, 2.65, 50.45], [-10.78, 0.62, 48.41], [-3.36, 2.7, 48.34], [-3.35, 6.84, 48.34], [-4.82, 0.62, 48.28], [-0.39, 0.64, 46.23], [-6.34, 0.64, 46.23], [-1.94, 2.78, 46.23], [-1.93, 6.8, 46.23], [-4.83, 0.62, 44.19], [-3.36, 6.85, 44.12], [-3.35, 2.7, 44.12], [-10.78, 0.62, 44.06], [-6.35, 0.64, 42.01], [-0.38, 0.64, 42.01], [-1.94, 6.92, 42.01], [-1.93, 2.65, 42.01], [-10.78, 0.62, 39.97], [-3.36, 2.7, 39.91], [-3.35, 6.84, 39.9], [-4.82, 0.62, 39.84], [-0.39, 0.64, 37.79], [-6.34, 0.64, 37.8], [-1.94, 2.78, 37.79], [-1.93, 6.8, 37.79], [-4.82, 0.64, 35.75], [-3.34, 6.83, 35.66], [-3.3, 2.73, 35.6], [-10.73, 0.66, 35.73], [-0.79, 4.79, 34.13], [-0.33, 0.7, 33.71], [-1.95, 7.02, 33.52], [-1.97, 2.63, 33.36], [-10.7, 0.36, 31.76], [-9.47, 2.24, 30.71], [-9.51, 6.12, 56.13], [-11.08, 4.48, 56.9], [-6.75, 4.59, 54.09], [-0.33, 4.84, 54.77], [-7.84, 6.92, 54.57], [-8.02, 2.56, 54.97], [-10.82, 4.74, 52.63], [-9.17, 2.77, 52.7], [-9.36, 6.8, 52.52], [-4.76, 4.8, 52.45], [-0.39, 4.79, 50.45], [-6.34, 4.78, 50.45], [-7.89, 2.78, 50.45], [-7.89, 6.8, 50.45], [-4.83, 4.77, 48.41], [-9.31, 6.85, 48.34], [-9.31, 2.7, 48.34], [-10.78, 4.77, 48.28], [-6.35, 4.79, 46.23], [-0.38, 4.78, 46.23], [-7.89, 6.92, 46.23], [-7.89, 2.65, 46.23], [-10.78, 4.77, 44.19], [-9.31, 2.7, 44.12], [-9.31, 6.84, 44.12], [-4.82, 4.77, 44.06], [-0.39, 4.79, 42.01], [-6.34, 4.78, 42.01], [-7.89, 2.78, 42.01], [-7.89, 6.8, 42.01], [-4.83, 4.77, 39.97], [-9.31, 6.85, 39.91], [-9.31, 2.7, 39.9], [-10.78, 4.77, 39.84], [-6.35, 4.79, 37.79], [-0.38, 4.78, 37.8], [-7.89, 6.92, 37.79], [-7.89, 2.65, 37.79], [-10.71, 4.78, 35.79], [-9.17, 2.68, 35.55], [-9.2, 6.9, 35.58], [-4.83, 4.77, 35.71], [-6.85, 0.59, 34.1], [-6.37, 4.78, 33.69], [-7.95, 2.8, 33.3], [-8.0, 6.69, 33.33], [-4.64, 4.76, 31.87], [-3.59, 6.99, 31.53]], "relaxed_positions_A": [[-1.47, 4.5, 7.61], [-3.02, 0.35, 7.61], [-5.49, 3.71, 7.1], [-4.97, 7.86, 7.1], [-1.02, 1.06, 8.17], [-3.48, 5.21, 8.16], [-4.46, 3.87, 8.37], [-0.03, 8.02, 8.38], [-3.48, 2.54, 8.53], [-1.0, 6.69, 8.54], [-5.12, 8.18, 9.8], [-5.31, 4.03, 9.8], [-3.08, 6.81, 9.89], [-1.41, 2.66, 9.89], [-4.45, 1.82, 10.96], [-5.97, 5.96, 10.96], [-2.43, 0.47, 11.1], [-2.04, 4.62, 11.1], [-3.91, 6.1, 12.29], [-0.55, 1.95, 12.29], [-1.49, 0.58, 12.47], [-2.98, 4.73, 12.47], [-0.55, 7.51, 12.64], [-3.91, 3.36, 12.64], [-2.04, 4.85, 13.84], [-2.43, 0.71, 13.84], [0.0, 3.54, 13.94], [-4.47, 7.69, 13.94], [-1.49, 6.81, 15.04], [-2.98, 2.66, 15.04], [-5.4, 5.5, 15.14], [-5.02, 1.35, 15.14], [-0.94, 2.84, 16.34], [-3.53, 6.99, 16.34], [-4.47, 5.62, 16.52], [-5.96, 1.47, 16.52], [-3.53, 4.25, 16.69], [-0.94, 0.11, 16.69], [-5.02, 1.6, 17.89], [-5.4, 5.74, 17.89], [-2.98, 0.29, 17.99], [-1.49, 4.43, 17.99], [-4.47, 3.55, 19.09], [-5.96, 7.7, 19.09], [-2.43, 2.24, 19.19], [-2.04, 6.39, 19.19], [-3.91, 7.88, 20.39], [-0.55, 3.73, 20.39], [-1.49, 2.36, 20.57], [-2.98, 6.51, 20.57], [-0.55, 1.0, 20.74], [-3.91, 5.14, 20.74], [-2.04, 6.63, 21.94], [-2.43, 2.49, 21.94], [0.0, 5.32, 22.04], [-4.47, 1.18, 22.04], [-1.49, 0.3, 23.14], [-2.98, 4.44, 23.14], [-5.4, 7.28, 23.24], [-5.02, 3.13, 23.24], [-0.94, 4.62, 24.44], [-3.53, 0.48, 24.44], [-4.47, 7.4, 24.62], [-5.96, 3.26, 24.62], [-3.53, 6.03, 24.79], [-0.94, 1.89, 24.79], [-5.02, 3.38, 25.98], [-5.42, 7.51, 25.96], [-2.89, 2.24, 26.0], [-1.53, 6.38, 26.03], [-4.66, 5.28, 27.27], [-6.07, 1.16, 27.13], [-2.35, 4.32, 27.22], [-1.84, 7.88, 28.02], [-3.8, 1.46, 28.14], [-0.25, 5.38, 28.55], [-1.41, 4.21, 28.59], [-3.26, 8.3, 28.75], [-0.71, 2.7, 28.67], [-4.4, 7.13, 28.62], [-2.98, 0.23, 30.4], [-2.35, 4.39, 29.93], [-0.07, 7.43, 29.68], [-4.44, 3.27, 29.56], [-7.43, 4.5, 7.61], [-8.98, 0.35, 7.61], [-11.45, 3.71, 7.1], [-10.93, 7.86, 7.1], [-6.98, 1.06, 8.17], [-9.44, 5.21, 8.16], [-10.42, 3.87, 8.37], [-5.98, 8.02, 8.38], [-9.44, 2.54, 8.53], [-6.96, 6.69, 8.54], [-11.08, 8.18, 9.8], [-11.27, 4.03, 9.8], [-9.04, 6.81, 9.89], [-7.37, 2.66, 9.89], [-10.41, 1.82, 10.96], [-0.02, 5.96, 10.96], [-8.39, 0.47, 11.1], [-8.0, 4.62, 11.1], [-9.87, 6.1, 12.29], [-6.51, 1.95, 12.29], [-7.45, 0.58, 12.47], [-8.94, 4.73, 12.47], [-6.51, 7.51, 12.64], [-9.87, 3.36, 12.64], [-8.0, 4.85, 13.84], [-8.38, 0.71, 13.84], [-5.96, 3.54, 13.94], [-10.43, 7.69, 13.94], [-7.45, 6.81, 15.04], [-8.94, 2.66, 15.04], [-11.36, 5.5, 15.14], [-10.98, 1.35, 15.14], [-6.89, 2.84, 16.34], [-9.49, 6.99, 16.34], [-10.43, 5.62, 16.52], [0.0, 1.47, 16.52], [-9.49, 4.25, 16.69], [-6.89, 0.11, 16.69], [-10.98, 1.6, 17.89], [-11.36, 5.74, 17.89], [-8.94, 0.29, 17.99], [-7.45, 4.43, 17.99], [-10.43, 3.55, 19.09], [-11.91, 7.7, 19.09], [-8.38, 2.24, 19.19], [-8.0, 6.39, 19.19], [-9.87, 7.88, 20.39], [-6.51, 3.73, 20.39], [-7.45, 2.36, 20.57], [-8.94, 6.51, 20.57], [-6.51, 1.0, 20.74], [-9.87, 5.14, 20.74], [-8.0, 6.63, 21.94], [-8.38, 2.49, 21.94], [-5.96, 5.32, 22.04], [-10.43, 1.18, 22.04], [-7.45, 0.3, 23.14], [-8.94, 4.44, 23.14], [-11.36, 7.28, 23.24], [-10.98, 3.13, 23.24], [-6.89, 4.62, 24.44], [-9.49, 0.48, 24.44], [-10.43, 7.4, 24.62], [0.0, 3.26, 24.62], [-9.49, 6.03, 24.79], [-6.89, 1.89, 24.79], [-10.98, 3.36, 25.98], [-11.38, 7.54, 25.98], [-8.97, 1.89, 26.16], [-7.4, 6.0, 26.22], [-10.25, 5.32, 27.15], [-11.63, 1.16, 27.28], [-8.41, 3.78, 27.29], [-8.0, 7.99, 27.21], [-9.59, 1.2, 28.72], [-6.8, 5.31, 28.7], [-7.63, 3.87, 28.76], [-8.69, 8.07, 28.72], [-6.56, 2.62, 28.9], [-9.71, 6.79, 28.92], [-7.58, 8.19, 29.92], [-8.7, 3.87, 30.03], [-6.06, 6.66, 30.55], [-0.94, 1.69, 30.72], [-3.55, 1.99, 56.13], [-5.11, 0.35, 56.91], [-0.79, 0.46, 54.09], [-6.28, 0.71, 54.78], [-1.87, 2.78, 54.58], [-2.06, 6.72, 54.98], [-4.86, 0.61, 52.64], [-3.21, 6.93, 52.7], [-3.39, 2.67, 52.53], [-10.71, 0.66, 52.45], [-6.34, 0.66, 50.45], [-0.38, 0.65, 50.46], [-1.93, 6.94, 50.46], [-1.92, 2.67, 50.45], [-10.78, 0.64, 48.41], [-3.35, 2.72, 48.35], [-3.35, 6.86, 48.34], [-4.81, 0.64, 48.28], [-0.38, 0.66, 46.23], [-6.33, 0.65, 46.24], [-1.93, 2.79, 46.24], [-1.92, 6.81, 46.23], [-4.82, 0.64, 44.19], [-3.35, 6.86, 44.13], [-3.35, 2.71, 44.12], [-10.77, 0.64, 44.06], [-6.34, 0.66, 42.02], [-0.38, 0.65, 42.02], [-1.93, 6.94, 42.02], [-1.92, 2.67, 42.02], [-10.78, 0.64, 39.98], [-3.35, 2.72, 39.91], [-3.35, 6.86, 39.9], [-4.81, 0.64, 39.84], [-0.38, 0.66, 37.8], [-6.33, 0.65, 37.8], [-1.93, 2.79, 37.8], [-1.92, 6.81, 37.8], [-4.8, 0.66, 35.75], [-3.33, 6.86, 35.67], [-3.28, 2.74, 35.61], [-10.7, 0.67, 35.74], [-0.77, 4.77, 34.11], [-0.31, 0.69, 33.73], [-1.94, 7.01, 33.53], [-1.97, 2.61, 33.37], [-10.67, 0.36, 31.76], [-9.63, 2.24, 30.58], [-9.51, 6.14, 56.13], [-11.07, 4.5, 56.91], [-6.74, 4.61, 54.09], [-0.33, 4.86, 54.78], [-7.83, 6.93, 54.58], [-8.01, 2.58, 54.98], [-10.81, 4.75, 52.64], [-9.16, 2.78, 52.7], [-9.35, 6.81, 52.53], [-4.76, 4.81, 52.45], [-0.38, 4.8, 50.45], [-6.33, 4.8, 50.46], [-7.89, 2.79, 50.46], [-7.88, 6.81, 50.45], [-4.82, 4.79, 48.41], [-9.31, 6.86, 48.35], [-9.3, 2.71, 48.34], [-10.77, 4.78, 48.28], [-6.34, 4.8, 46.23], [-0.38, 4.8, 46.24], [-7.89, 6.94, 46.24], [-7.88, 2.67, 46.23], [-10.78, 4.79, 44.19], [-9.31, 2.72, 44.13], [-9.3, 6.86, 44.12], [-4.81, 4.78, 44.06], [-0.38, 4.8, 42.02], [-6.33, 4.8, 42.02], [-7.89, 2.79, 42.02], [-7.88, 6.81, 42.02], [-4.82, 4.79, 39.98], [-9.31, 6.86, 39.91], [-9.3, 2.71, 39.9], [-10.77, 4.78, 39.84], [-6.34, 4.8, 37.8], [-0.38, 4.8, 37.8], [-7.89, 6.94, 37.8], [-7.88, 2.67, 37.8], [-10.71, 4.79, 35.78], [-9.17, 2.7, 35.57], [-9.21, 6.9, 35.6], [-4.78, 4.79, 35.74], [-6.82, 0.64, 34.09], [-6.33, 4.79, 33.72], [-7.94, 2.84, 33.32], [-7.96, 6.72, 33.37], [-4.63, 4.78, 31.87], [-3.56, 7.02, 31.55]], "largest_force_eV_per_A": 0.028}, "notes_on_the_results": {"warnings": ["Cu₂ZnSiTe₄'s bare levels, and so the dipole, are those of its partly filled plane, and may be far from a real surface's. So may the line-up, where the crystals hardly bond.", "In r²SCAN's narrower gaps the two crystals' bands overlap, so charge that passes between them may make the offsets too small.", "The joined cell has rearranged, moving an atom of Ag in Ag₂SeO₄ by 2.8 Å, and another search could end elsewhere."]}, "run_times": ["structure search with the learned potential PET-MAD and D3 (264 atoms): 1,003 s on 16 vCPUs (AMD EPYC).", "r²SCAN+rVV10 potentials and edges of a bulk crystal in our DFT code, 2 runs (8 to 14 atoms): 7 to 8 s each on 16 vCPUs (AMD EPYC).", "HSE06 band edges of a bulk crystal in our DFT code, 2 runs (8 to 14 atoms): 17 to 20 s each on 16 vCPUs (AMD EPYC).", "r²SCAN+rVV10 relaxation of a slab in our DFT code, 3 runs (96 to 264 atoms): 230 to 2,530 s each on 16 vCPUs (Intel Xeon).", "r²SCAN+rVV10 single point of a slab in our DFT code (264 atoms): 621 s on 60 vCPUs (AMD EPYC).", "r²SCAN+rVV10 single point of a slab in our DFT code, 2 runs (96 to 168 atoms): 165 to 251 s each on 16 vCPUs (Intel Xeon)."]}